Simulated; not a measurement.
{"material": "amorphous Si₅₈Al₄₂ oxynitride with 33% N", "family": "silicate, aluminate and oxynitride glasses", "design": {"Al": 42, "Mg": 0, "Sr": 0, "La": 0, "Y": 0, "Sc": 0, "Ta": 0, "Ti": 0, "nitrogen": 33}, "nominal_atomic_percent": {"Si": 22.87, "Al": 16.56, "O": 40.59, "N": 19.99}, "method": "One small cell of this glass, which a learned potential quenched from the melt. r²SCAN in the DFT code relaxed the atoms without spin, in a cell whose volume the potential had set, and HSE06 was run on the result. A gap lies between a cell's highest filled and lowest empty levels at Γ, so tail and defect states count. The formation energy is from the elements' crystals and O₂ and N₂ molecules, with no correction. The quench is many orders of magnitude faster than any real melt's, and the glass has no hydrogen or pores, so a deposited film may be denser or lighter. This composition may crystallise, unmix or lose nitrogen when it is really melted.", "check_against_measurements": "None of these values has been checked against measurements.", "atoms_in_the_cell": {"Al": 14, "N": 16, "O": 33, "Si": 18}, "shows_crystalline_order": false, "formation_energy_ev_per_atom": -2.303, "r2scan_gap_ev": 3.696, "hse06_gap_ev": 4.636, "relaxation": {"converged": true, "steps": 7, "energy_change_ev": -0.106, "largest_force_left_ev_per_angstrom": 0.019}, "structure_from_the_learned_potential": {"cubic_cell_side_angstrom": 9.951, "positions_angstrom": {"Al": [[8.121, 5.537, 8.274], [3.953, 7.67, 5.959], [1.754, 2.046, 5.63], [3.103, 2.938, 3.47], [3.771, 0.625, 1.493], [1.361, 9.066, 4.749], [0.299, 4.233, 3.331], [9.212, 7.625, 9.546], [6.282, 7.717, 8.27], [8.306, 2.451, 7.711], [5.524, 3.866, 2.186], [8.732, 0.743, 4.947], [3.556, 3.009, 0.141], [2.132, 5.333, 5.209]], "N": [[0.517, 8.438, 6.301], [1.296, 5.766, 3.699], [8.681, 6.237, 2.801], [1.335, 2.628, 7.334], [9.28, 1.442, 8.961], [4.256, 4.137, 8.694], [5.038, 0.103, 2.785], [3.222, 8.82, 4.754], [6.268, 9.617, 8.21], [1.772, 2.316, 0.066], [8.148, 7.418, 7.963], [9.515, 3.9, 1.563], [9.303, 9.024, 0.716], [0.499, 8.537, 3.202], [0.889, 7.49, 8.823], [6.536, 2.45, 8.369]], "O": [[6.827, 4.796, 1.567], [6.486, 5.452, 4.521], [3.191, 6.532, 0.001], [8.543, 6.677, 5.469], [0.631, 0.843, 4.881], [3.743, 2.366, 1.902], [1.705, 0.11, 8.196], [3.058, 7.936, 7.388], [7.08, 0.774, 0.708], [9.151, 4.137, 7.869], [1.441, 2.915, 2.755], [3.269, 1.48, 4.539], [7.902, 9.214, 5.915], [1.282, 5.374, 6.696], [9.818, 1.192, 1.659], [6.647, 5.009, 7.628], [2.219, 3.601, 4.929], [7.831, 0.444, 3.451], [5.609, 6.631, 9.411], [1.336, 4.844, 9.211], [6.402, 2.467, 2.642], [8.919, 4.193, 4.481], [4.536, 1.232, 9.855], [8.288, 1.877, 6.116], [4.499, 4.105, 3.664], [5.16, 3.653, 6.146], [8.522, 5.973, 0.024], [5.466, 0.367, 5.473], [4.316, 4.578, 1.103], [5.68, 7.891, 6.495], [3.913, 5.92, 5.413], [2.198, 9.794, 1.513], [0.839, 6.672, 1.238]], "Si": [[4.251, 0.13, 4.348], [4.443, 5.537, 9.698], [6.025, 1.049, 9.16], [6.559, 0.902, 2.605], [8.879, 7.893, 6.46], [8.123, 5.605, 4.335], [8.759, 0.616, 0.378], [0.893, 4.241, 7.742], [5.606, 3.767, 7.742], [5.101, 4.793, 5.022], [0.395, 6.862, 2.825], [0.637, 9.464, 1.799], [1.067, 1.548, 8.639], [1.57, 8.483, 7.676], [6.332, 9.461, 6.507], [0.673, 2.673, 1.309], [8.374, 5.14, 1.466], [1.618, 6.359, 9.78]]}}, "structure_relaxed_by_dft": {"cubic_cell_side_angstrom": 9.951, "positions_angstrom": {"Al": [[8.115, 5.541, 8.251], [3.961, 7.66, 5.962], [1.751, 2.051, 5.65], [3.089, 2.93, 3.471], [3.756, 0.627, 1.477], [1.362, 9.057, 4.749], [0.263, 4.26, 3.317], [9.218, 7.612, 9.53], [6.277, 7.722, 8.261], [8.314, 2.452, 7.729], [5.544, 3.928, 2.194], [8.718, 0.777, 4.96], [3.548, 3.032, 0.162], [2.121, 5.319, 5.224]], "N": [[0.537, 8.399, 6.298], [1.276, 5.775, 3.736], [8.699, 6.214, 2.792], [1.319, 2.623, 7.345], [9.285, 1.439, 8.969], [4.274, 4.145, 8.706], [5.028, 0.125, 2.773], [3.225, 8.812, 4.762], [6.266, 9.629, 8.197], [1.775, 2.307, 0.075], [8.155, 7.423, 7.95], [9.497, 3.898, 1.564], [9.311, 9.016, 0.691], [0.517, 8.541, 3.198], [0.902, 7.484, 8.833], [6.542, 2.464, 8.384]], "O": [[6.819, 4.845, 1.518], [6.477, 5.428, 4.507], [3.196, 6.533, 9.948], [8.534, 6.671, 5.449], [0.621, 0.834, 4.922], [3.714, 2.362, 1.9], [1.698, 0.103, 8.177], [3.072, 7.929, 7.39], [7.099, 0.767, 0.694], [9.152, 4.141, 7.875], [1.412, 2.92, 2.782], [3.256, 1.462, 4.535], [7.913, 9.219, 5.901], [1.291, 5.365, 6.717], [9.825, 1.167, 1.656], [6.635, 5.022, 7.603], [2.238, 3.59, 4.948], [7.806, 0.497, 3.47], [5.615, 6.642, 9.412], [1.333, 4.838, 9.238], [6.412, 2.499, 2.557], [8.891, 4.188, 4.481], [4.563, 1.212, 9.867], [8.241, 1.881, 6.138], [4.499, 4.082, 3.674], [5.174, 3.618, 6.149], [8.538, 5.968, 0.0], [5.48, 0.367, 5.443], [4.297, 4.588, 1.117], [5.684, 7.907, 6.493], [3.917, 5.9, 5.446], [2.2, 9.774, 1.484], [0.86, 6.653, 1.257]], "Si": [[4.248, 0.121, 4.337], [4.452, 5.547, 9.711], [6.051, 1.057, 9.168], [6.536, 0.938, 2.607], [8.885, 7.89, 6.435], [8.113, 5.597, 4.323], [8.771, 0.613, 0.381], [0.9, 4.242, 7.768], [5.612, 3.766, 7.746], [5.098, 4.77, 5.033], [0.403, 6.868, 2.833], [0.642, 9.454, 1.783], [1.069, 1.535, 8.646], [1.581, 8.464, 7.681], [6.341, 9.474, 6.489], [0.666, 2.675, 1.317], [8.372, 5.152, 1.447], [1.625, 6.354, 9.794]]}}, "run_times": ["a learned potential's quench at 7 K/ps in LAMMPS, 4 melts to a run, 4 runs (398 to 401 atoms): 4,357 to 4,474 s each on 4 vCPUs (AMD EPYC).", "a learned potential's quench of 6 small cells in LAMMPS (81 atoms): 248 s on 4 vCPUs (AMD EPYC).", "r²SCAN relaxation, 6 runs (79 to 81 atoms): 17 to 50 s each on 16 vCPUs (AMD EPYC).", "r²SCAN single point, 6 runs (79 to 81 atoms): 8 to 12 s each on 16 vCPUs (AMD EPYC, Intel Xeon).", "HSE06 single point, 6 runs (79 to 81 atoms): 17 to 25 s each on 16 vCPUs (AMD EPYC)."]}